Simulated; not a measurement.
{"formula": "SrInNbO5", "space_group": "C2/c", "property": "elastic stiffness", "method": {"name": "r²SCAN, from the stresses under small strains with the atoms relaxed, at 0 K", "program": "dft", "known_error": "In our tests of r²SCAN on semiconductors and insulators without moments, the bulk modulus was typically 6% from the measured one (167 crystals), and the shear modulus 4%, mostly too high (57)."}, "notes": ["The remaining notes are on the crystal's structure and ground state.", "In a wide-gap oxide of Ti, V, Nb, Ta, Mo or W, the gap in r²SCAN is typically 0 to 15% below the measured edge of absorption, by our tests."], "caution": "Some of these results are doubtful; see the notes after them.", "structure": {"cell": {"a": 7.104, "b": 9.598, "c": 7.69, "beta": 114.21}, "sites": [["Sr", "4e", 0, 0.3229, 0.25], ["In", "4e", 0, 0.6892, 0.25], ["Nb", "4a", 0, 0, 0], ["O", "4e", 0, 0.0514, 0.25], ["O", "8f", 0.0964, 0.1967, 0.5803], ["O", "8f", 0.2074, 0.4512, 0.9196]], "relaxed_in": "r²SCAN", "starting_structure": "a guess, made by putting other elements into a known structure and scaling its cell"}, "values": {"bulk_modulus_GPa": null, "shear_modulus_GPa": null, "young_modulus_GPa": null, "poisson_ratio": null, "elastically_stable": null, "elastic_constants_GPa": null, "density_g_per_cm3": 5.21}, "ground_state": {"method": "r²SCAN", "program": "dft", "energy_above_hull_meV_per_atom": 120, "magnetic_order": "none"}, "notes_on_the_results": {"notes": ["A strain of about 1% moves atoms by up to 0.18 Å, too far for the stresses to be taken as linear in it, so there are no reliable elastic constants. The crystal is very soft along that motion, or unstable. Atoms of the site O3, counting that element's sites in the structure's order, move furthest, one of them roughly along [01−1], under the strain ε₂ = −1%, ε₄ = +1.5% (x along a and y in the plane of a and b).", "A linear fit to the stresses all the same gives, in GPa, C₁₁ = 107, C₁₂ = 63.7, C₁₃ = 58.7, C₂₂ = 181, C₂₃ = 78.2, C₃₃ = 210, C₄₄ = −25.7, C₅₅ = 63.9, C₆₆ = −1.6, C₁₅ = 45.9, C₂₅ = 2.1, C₃₅ = −14.2, C₄₆ = 66.2 (atoms relaxed under strains of about 1%, x along a and y in the plane of a and b). By those the crystal would be mechanically unstable, but such a fit can't show that it is. These numbers may be far off, and don't count as results."]}, "run_times": {"this_property": ["r²SCAN relaxation in a fixed cell for the elastic constants, 8 runs (16 atoms, 84 k-points): from 12 s (5 steps) to 23 s (6 steps) on 16 vCPUs (AMD EPYC), summing to 2.3 min."]}}